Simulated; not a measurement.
{"formula": "LaB12H12", "space_group": "P31c", "property": "magnetic ground state among collinear orders", "method": {"name": "r²SCAN", "program": "dft", "known_error": "On insulators without a U in our tests, it told rightly whether a magnet has a net moment or is an antiferromagnet in 124 of 135, missed measured ordered moments by 0.4 μB on average, and gave an order to 9 of 22 that really have none. Its competing phases and elements may have used any of our builds. Put on one zero, their energies agreed within 0.13 meV per atom in nine of ten, but about one magnetic run in fifty ended in another state."}, "notes": ["The moments are spins alone, and a site's is that within a sphere whose radius is about 0.4 of its atom's shortest bond."], "caution": "Some of these results are doubtful; see the notes after them.", "values": {"magnetic_order": "ferromagnetic", "kind_of_order_is_decided_in_this_method": false, "net_moment_μB_per_formula_unit": 1.0, "magnetisation_T": 0.048, "site_moments_μB": {"La": 0.36}, "list_of_orders": [{"order": "parallel spins", "energy_meV_per_magnetic_atom": 0}, {"order": "spins opposed in half of the La–La pairs at 6.94 Å and none at 7.11 Å", "energy_meV_per_magnetic_atom": 1.9}, {"order": "spins opposed in all of the La–La pairs at 6.94 Å and none at 7.11 Å", "energy_meV_per_magnetic_atom": 4.0}, {"order": "spins opposed in 1/3 of the La–La pairs at 6.94 Å and 2/3 at 7.11 Å", "energy_meV_per_magnetic_atom": 10.5}]}, "structure": {"cell": {"a": 7.109, "c": 11.198}, "sites": [["La", "2b", "1/3", "2/3", -0.0167], ["B", "6c", 0.0775, 0.4681, 0.3441], ["B", "6c", 0.1331, 0.723, 0.4013], ["B", "6c", 0.1742, 0.5414, 0.492], ["B", "6c", 0.2112, 0.7037, 0.2528], ["H", "6c", 0.0078, 0.7718, 0.9226], ["H", "6c", 0.0651, 0.4535, 0.578], ["H", "6c", 0.1225, 0.7313, 0.169], ["H", "6c", 0.1044, 0.4347, 0.8174]], "relaxed_in": "r²SCAN", "starting_structure": "a guess, made by putting other elements into another crystal's structure, and relaxing or resizing it with learned potentials"}, "ground_state": {"method": "r²SCAN", "program": "dft", "energy_above_hull_meV_per_atom": 0}, "notes_on_the_results": {"notes": ["By their coarse meshes of k-points, the list's energies can be several meV off.", "The magnetic order is undecided, since the lowest states are too close to rank with confidence. One of them has opposed spins and no net moment, and the values are for another.", "This is the lowest state found from seven collinear starts. The list's distances and energies, per La, are from rougher runs with fewer k-points, on the structure relaxed from parallel spins. With the full k-points, and relaxed only where that promised a gain, the best other state lies 2.0 meV per La higher. The list leaves out further states, from +10.9 up.", "In r²SCAN, a gap as narrow as this crystal's is often half the real one, or less."]}}